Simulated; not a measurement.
{"series": "Pairs of a vacancy of Zn with a defect on a site of Zn in zinc-blende ZnS, at the charge -3", "what_changes": "the partner", "about": "These values are gathered from the members' own records, and the series may have further members that aren't given here. A pair of members is compared in the methods that have both. The methods disagree on it if two put it in opposite orders, each by more than any stated margin, and it's otherwise too close to tell if one is within that margin. Signs are counted likewise. A percentage is null where the mean size is within the margin. Agreement between methods doesn't show that they're right.", "quantities": [{"quantity": "the relaxation volume with the Fermi level tied to the valence band's edge, in Å³", "methods_and_checks": ["Plane-wave PAW DFT, from supercells' stresses, with each method on its own lattice. Against measurements, and as a share of their mean size, HSE06 missed the volumes of 12 dopants in Si, Ge, GaAs and diamond by 20% on average, the pressure shifts of 16 levels in Si, Ge, GaAs and InP by 19%, and the traceless dipoles of 6 defects in Si and diamond by 26%, with every clear sign right. Most of those levels' shifts are largely the band's own. No other host was checked, and so no oxide or nitride."], "members": [{"member": "Ag on a site of Zn", "note": "In the search this pair lay above its separated parts at every Fermi level, so it isn't bound, and would last only while they can't move. This volume probably depends on the supercell.", "HSE06": 2.0, "DD-r²SCAN": 0.7, "r²SCAN": -0.5, "HSEsol": -1.6}, {"member": "Na on a site of Zn", "note": "In the search this pair lay above its separated parts at every Fermi level, so it isn't bound, and would last only while they can't move. This volume probably depends on the supercell.", "HSE06": 6.7, "DD-r²SCAN": 5.3, "r²SCAN": 4.4}, {"member": "a vacancy of Zn", "note": "In the search this pair lay above its separated parts at every Fermi level, so it isn't bound, and would last only while they can't move. This volume probably depends on the supercell.", "HSE06": -11.2, "DD-r²SCAN": -13.0, "r²SCAN": -14.8}], "agreement": {"margin": 0.7, "all methods": {"on_each_member's_sign": {"agree": 2, "disagree": 1}, "on_each_pair's_order": {"agree": 3, "disagree": 0}}, "DD-r²SCAN against HSE06": {"on_each_member's_sign": {"agree": 2, "disagree": 0, "too_close_to_tell": 1}, "on_each_pair's_order": {"agree": 3, "disagree": 0}, "mean_difference": -1.5, "mean_absolute_difference_as_percent_of_the_mean_size": 22.6, "mean_absolute_difference_in_changes_between_members_as_percent_of_their_mean_size": 2.8}, "r²SCAN against HSE06": {"on_each_member's_sign": {"agree": 2, "disagree": 0, "too_close_to_tell": 1}, "on_each_pair's_order": {"agree": 3, "disagree": 0}, "mean_difference": -2.8, "mean_absolute_difference_as_percent_of_the_mean_size": 42.2, "mean_absolute_difference_in_changes_between_members_as_percent_of_their_mean_size": 7.3}}}]}